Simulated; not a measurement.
{"series": "Adsorption of the hydrogen halides on hydroxylated α-Al₂O₃(0001), with 5.1 terminal OH and 5.1 bridging OH per nm²", "what_changes": "the halogen", "about": "These values are gathered from the members' own records, and the series may have further members that aren't given here. A pair of members is compared in the methods that have both. The methods disagree on it if two put it in opposite orders, each by more than any stated margin, and it's otherwise too close to tell if one is within that margin. Signs are counted likewise. A percentage is null where the mean size is within the margin. Agreement between methods doesn't show that they're right.", "quantities": [{"quantity": "adsorption energy, in eV", "methods_and_checks": ["Plane-wave PAW DFT, with one adsorbate in a periodic slab's cell. A learned potential proposed the poses, r²SCAN+rVV10 relaxed the best, and the other functionals took its lowest structure, which they relaxed again on metals and left as it was elsewhere, so another form may be lower in them. Each value is for the lowest structure found in which the adsorbate stays whole, counted from the clean slab and the free adsorbate, and is negative for binding. A member that reacted in every start, or in effect in its lowest structure, is missing. Reactions weren't searched for and no barrier was calculated, so a member with no remark on a lower product may be only metastable too. Members can also differ in their cell, as each one's coverage shows, and unlike surfaces in their slab's thickness and in how fully they're ended."], "members": [{"member": "HF", "note": "0.7 per nm²; hydrogen-bonded; the search also met a lower product of a reaction, at -1.48 eV in r²SCAN+rVV10; its class is unchecked against measurements", "r²SCAN+rVV10": -0.92, "rev-vdW-DF2": -0.84, "RPBE-D3": -0.73, "HSE06-D3": -0.83, "ωB97M-V": -0.8}, {"member": "HCl", "note": "0.7 per nm²; no bond to the surface; the search also met a lower product of a reaction, at -1.20 eV in r²SCAN+rVV10; its class is unchecked against measurements", "r²SCAN+rVV10": -0.23, "rev-vdW-DF2": -0.18, "RPBE-D3": -0.2, "HSE06-D3": -0.23, "ωB97M-V": -0.22}, {"member": "HBr", "note": "0.7 per nm²; hydrogen-bonded; the search also met a lower product of a reaction, at -1.22 eV in r²SCAN+rVV10; its class is unchecked against measurements", "r²SCAN+rVV10": -0.29, "rev-vdW-DF2": -0.24, "RPBE-D3": -0.26, "HSE06-D3": -0.31, "ωB97M-V": -0.27}], "agreement": {"margin": 0.05, "all methods": {"on_each_member's_sign": {"agree": 3, "disagree": 0}, "on_each_pair's_order": {"agree": 2, "disagree": 0, "too_close_to_tell": 1}}, "rev-vdW-DF2 against r²SCAN+rVV10": {"on_each_member's_sign": {"agree": 3, "disagree": 0}, "on_each_pair's_order": {"agree": 3, "disagree": 0}, "mean_difference": 0.06, "mean_absolute_difference_as_percent_of_the_mean_size": 12.5, "mean_absolute_difference_in_changes_between_members_as_percent_of_their_mean_size": 4.3}, "RPBE-D3 against r²SCAN+rVV10": {"on_each_member's_sign": {"agree": 3, "disagree": 0}, "on_each_pair's_order": {"agree": 3, "disagree": 0}, "mean_difference": 0.0833, "mean_absolute_difference_as_percent_of_the_mean_size": 17.4, "mean_absolute_difference_in_changes_between_members_as_percent_of_their_mean_size": 23.2}, "HSE06-D3 against r²SCAN+rVV10": {"on_each_member's_sign": {"agree": 3, "disagree": 0}, "on_each_pair's_order": {"agree": 3, "disagree": 0}, "mean_difference": 0.0233, "mean_absolute_difference_as_percent_of_the_mean_size": 7.6, "mean_absolute_difference_in_changes_between_members_as_percent_of_their_mean_size": 15.9}, "ωB97M-V against r²SCAN+rVV10": {"on_each_member's_sign": {"agree": 3, "disagree": 0}, "on_each_pair's_order": {"agree": 2, "disagree": 0, "too_close_to_tell": 1}, "mean_difference": 0.05, "mean_absolute_difference_as_percent_of_the_mean_size": 10.4, "mean_absolute_difference_in_changes_between_members_as_percent_of_their_mean_size": 15.9}}}]}